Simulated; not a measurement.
{"material": "amorphous Si₄₄Ta₃₂Y₂₄ oxide", "family": "silicate, aluminate and oxynitride glasses", "design": {"Al": 0, "Mg": 0, "Sr": 0, "La": 0, "Y": 24, "Sc": 0, "Ta": 32, "Ti": 0, "nitrogen": 0}, "nominal_atomic_percent": {"Si": 14.47, "Ta": 10.53, "Y": 7.89, "O": 67.11}, "method": "One small cell of this glass, which a learned potential quenched from the melt. r²SCAN in the DFT code relaxed the atoms without spin, in a cell whose volume the potential had set, and HSE06 was run on the result. A gap lies between a cell's highest filled and lowest empty levels at Γ, so tail and defect states count. The formation energy is from the elements' crystals and O₂ and N₂ molecules, with no correction. The quench is many orders of magnitude faster than any real melt's, and the glass has no hydrogen or pores, so a deposited film may be denser or lighter. This composition may crystallise or unmix when it is really melted.", "check_against_measurements": "None of these values has been checked against measurements.", "atoms_in_the_cell": {"O": 55, "Si": 11, "Ta": 9, "Y": 7}, "shows_crystalline_order": false, "formation_energy_ev_per_atom": -3.147, "r2scan_gap_ev": 3.754, "hse06_gap_ev": 4.862, "relaxation": {"converged": true, "steps": 10, "energy_change_ev": -0.231, "largest_force_left_ev_per_angstrom": 0.031}, "structure_from_the_learned_potential": {"cubic_cell_side_angstrom": 10.551, "positions_angstrom": {"O": [[3.563, 1.818, 7.25], [0.668, 9.128, 9.485], [1.351, 10.522, 7.429], [1.075, 6.012, 0.963], [4.174, 6.579, 6.586], [5.496, 1.731, 9.024], [10.516, 5.265, 9.196], [6.811, 3.31, 0.204], [8.411, 8.629, 4.659], [5.932, 4.905, 5.501], [1.549, 2.883, 2.828], [10.233, 6.806, 3.041], [5.457, 7.731, 9.123], [3.749, 10.495, 9.536], [7.82, 8.848, 8.397], [3.34, 0.56, 4.768], [2.835, 8.192, 4.914], [7.508, 7.035, 6.22], [2.106, 5.688, 3.409], [1.361, 4.839, 6.231], [7.612, 3.393, 4.099], [4.485, 9.254, 6.64], [9.049, 5.676, 0.994], [9.809, 0.73, 0.731], [10.244, 4.135, 4.28], [3.992, 9.494, 2.933], [0.726, 10.31, 4.826], [8.475, 8.203, 1.614], [1.718, 2.28, 5.542], [5.317, 5.657, 0.185], [5.941, 7.961, 1.288], [9.388, 2.301, 2.551], [0.03, 2.583, 7.568], [3.98, 3.049, 0.185], [9.428, 1.822, 5.13], [4.936, 4.93, 2.822], [6.893, 10.219, 2.654], [1.844, 8.126, 2.466], [3.583, 7.642, 0.588], [9.345, 0.138, 7.124], [5.852, 7.9, 4.266], [2.283, 8.052, 7.59], [6.723, 3.999, 8.217], [3.554, 3.493, 4.784], [8.043, 1.702, 9.317], [10.27, 8.321, 7.102], [7.749, 6.352, 3.382], [1.867, 1.442, 10.453], [6.886, 10.123, 6.351], [5.266, 1.944, 5.216], [5.803, 2.588, 2.417], [1.601, 0.191, 2.189], [7.249, 10.075, 0.174], [0.126, 3.543, 0.525], [2.401, 3.561, 8.747]], "Si": [[9.148, 2.952, 4.02], [3.532, 1.987, 5.615], [10.43, 5.109, 0.281], [8.839, 6.743, 2.231], [1.159, 6.657, 2.459], [0.999, 8.976, 7.877], [3.474, 8.001, 6.454], [7.344, 7.375, 4.609], [5.047, 7.271, 0.044], [7.109, 9.109, 1.481], [6.822, 2.726, 9.159]], "Ta": [[8.453, 8.999, 6.604], [5.694, 3.618, 4.268], [2.252, 9.803, 3.776], [0.653, 1.869, 1.366], [0.905, 4.164, 7.91], [1.619, 4.021, 4.365], [3.472, 1.835, 9.202], [0.261, 1.06, 6.208], [5.237, 3.973, 1.138]], "Y": [[9.148, 10.359, 9.422], [7.671, 1.49, 1.375], [2.336, 9.5, 0.388], [5.716, 9.861, 8.365], [5.999, 5.905, 7.432], [5.551, 10.202, 4.588], [4.148, 7.258, 3.05]]}}, "structure_relaxed_by_dft": {"cubic_cell_side_angstrom": 10.551, "positions_angstrom": {"O": [[3.574, 1.748, 7.235], [0.695, 9.129, 9.515], [1.31, 10.545, 7.469], [1.067, 6.026, 1.001], [4.151, 6.567, 6.589], [5.504, 1.803, 9.002], [10.543, 5.303, 9.209], [6.806, 3.345, 0.207], [8.407, 8.613, 4.636], [5.941, 4.87, 5.504], [1.544, 2.921, 2.832], [10.209, 6.798, 3.072], [5.435, 7.691, 9.096], [3.768, 10.509, 9.508], [7.816, 8.837, 8.347], [3.333, 0.548, 4.741], [2.817, 8.2, 4.915], [7.467, 7.077, 6.22], [2.085, 5.717, 3.441], [1.381, 4.841, 6.262], [7.601, 3.334, 4.085], [4.5, 9.236, 6.606], [9.057, 5.641, 1.018], [9.85, 0.739, 0.713], [10.253, 4.063, 4.347], [3.984, 9.485, 2.92], [0.76, 10.311, 4.886], [8.463, 8.174, 1.611], [1.713, 2.268, 5.563], [5.22, 5.657, 0.233], [5.936, 7.971, 1.256], [9.412, 2.325, 2.523], [0.004, 2.627, 7.573], [3.968, 3.0, 0.211], [9.426, 1.73, 5.074], [4.943, 4.9, 2.856], [6.896, 10.218, 2.615], [1.807, 8.147, 2.479], [3.574, 7.688, 0.589], [9.299, 0.186, 7.154], [5.849, 7.905, 4.239], [2.308, 8.085, 7.606], [6.785, 4.047, 8.227], [3.55, 3.47, 4.768], [8.049, 1.717, 9.371], [10.273, 8.391, 7.12], [7.733, 6.323, 3.389], [1.895, 1.435, 10.459], [6.897, 10.131, 6.32], [5.256, 1.936, 5.239], [5.785, 2.552, 2.393], [1.576, 0.226, 2.227], [7.277, 10.057, 0.144], [0.172, 3.551, 0.51], [2.437, 3.525, 8.718]], "Si": [[9.146, 2.903, 4.016], [3.506, 1.972, 5.598], [10.451, 5.126, 0.284], [8.824, 6.72, 2.244], [1.138, 6.675, 2.491], [1.016, 8.985, 7.905], [3.466, 7.99, 6.447], [7.337, 7.376, 4.601], [5.025, 7.27, 0.032], [7.115, 9.101, 1.452], [6.853, 2.773, 9.155]], "Ta": [[8.466, 9.028, 6.571], [5.686, 3.603, 4.276], [2.234, 9.8, 3.787], [0.675, 1.875, 1.342], [0.925, 4.166, 7.928], [1.617, 4.021, 4.379], [3.52, 1.827, 9.171], [0.233, 1.068, 6.248], [5.232, 3.932, 1.144]], "Y": [[9.163, 10.342, 9.406], [7.679, 1.497, 1.355], [2.343, 9.541, 0.411], [5.745, 9.834, 8.294], [5.995, 5.933, 7.437], [5.545, 10.204, 4.561], [4.144, 7.283, 3.023]]}}, "run_times": ["a learned potential's quench at 7 K/ps in LAMMPS, 4 melts to a run, 4 runs (401 to 402 atoms): 2,832 to 3,057 s each on 4 vCPUs (Intel Xeon).", "a learned potential's quench of 6 small cells in LAMMPS (79 atoms): 231 s on 4 vCPUs (AMD EPYC).", "r²SCAN relaxation, 6 runs (79 to 82 atoms): 36 to 106 s each on 16 vCPUs (AMD EPYC, Intel Xeon).", "r²SCAN single point, 6 runs (79 to 82 atoms): 6 to 12 s each on 16 vCPUs (AMD EPYC, Intel Xeon).", "HSE06 single point, 6 runs (79 to 82 atoms): 13 to 53 s each on 16 vCPUs (AMD EPYC, Intel Xeon)."]}